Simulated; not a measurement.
{"material": "Fd-3m ZrW₂(111) on P-3m1 Mg₃Sb₂(0001)", "family": "metals on semiconductors and insulators", "design": {"substrate": "Mg3Sb2", "film": "ZrW2", "fit": 1}, "method": "One abrupt interface between two stoichiometric slabs in vacuum, at 0 K, with the film strained to the substrate. Indices are on the axes of each space group's standard setting. Each crystal was relaxed beforehand in r²SCAN+rVV10 in VASP. The learned potential PET-MAD ranked its faces and endings, and with D3 chose the arrangement, and but for magnetic metals and some other magnets set the film's thinning and inner displacements and each slab's far face, which DFT holds as they are. r²SCAN+rVV10 in our DFT code (PAW, 480 eV, dipole correction) relaxed up to 6 Å on each side of the interface, and the same atoms of each slab alone, for up to three pairs of endings. The values are those of the pair with the highest work of separation less the cost of its two cuts, which is the potential's less what the bare slabs gain in DFT. Band edges are those of the unstrained bulk crystals in HSE06, plus any spin–orbit shift from r²SCAN in VASP, lined up by the atoms' potentials in each slab's middle, and followed to the interface along any field there.", "check_against_measurements": {"summary": "The barriers were compared with published measurements on 249 pairs, whatever face was measured and with a pair's two barriers related by its measured gap, and were 0.45 eV off for electrons and 0.53 for holes (root mean square), with the largest misses on wide gaps. Their differences between two substrates under one metal beat predicting none, though for electrons only narrowly without the gaps of over 5 eV, but those between two metals on one substrate didn't: they were 0.44 eV off against 0.38, though 70% of those measured at 0.2 eV or more had the right sign. The works were compared with those of 62 pairs, mostly from liquid drops on ceramics or glass and then raised by 28% (the median by which the solid metals' calculated surface energies exceed their liquids' measured surface tensions), and were 0.76 J/m² too high on average, most of all on nitrides, SiC and diamond, and their differences were worse than predicting none (1.04 against 0.54 J/m²). The dipole is unchecked. Where two metals' barriers were calculated to differ by 0.65 eV or more, the measured difference was typically a third of that, so a ranking of metals is the calculation's, and may not hold in real contacts. The 25 electron barriers that were calculated at 0.6 eV or less, with 1.5 eV or more for holes, were 0.5 eV too low on average. About a fifth of the library was added after this comparison: most of its magnets, ordered alloys and semimetals, every crystal of over 24 atoms, and those with Pr, Nd or a noble gas. Eleven electron barriers with those metals, seven of them Cr's, were then 0.77 eV off, or 0.43 without Cr on BN, which was 2.2 eV too low. Three more were stopped unfinished.", "properties": {"electron barrier": {"bar": "missed, with an error in a change of substrate of 0.63 eV, against a bar of 0.40 and 1.31 for predicting no change", "least_change_taken_as_resolved": "0.65 eV"}, "hole barrier": {"bar": "missed, with an error in a change of substrate of 0.80 eV, against a bar of 0.40 and 1.71 for predicting no change", "least_change_taken_as_resolved": "0.8 eV"}}, "failed": {"a barrier's change between two metals on one substrate": "an error of 0.44 eV, against a bar of 0.40 and 0.38 for predicting no change", "work of separation": "an error in a change of 1.04 J/m², against a bar of 0.45 and 0.54 for predicting no change"}}, "known_limit": "Against measurements of liquid metals on crystals with a gap, this method's works of separation did worse than predicting no change. They are those of ideal, clean faces, and can be many times the measured ones, above all on diamond, SiC and nitrides.", "warnings": ["Nothing tests how far the two crystals would react in time, or whether this interface could be grown. Other faces, endings or oxygen contents can give very different values."], "caution": "Some of these results are doubtful; see the notes after them.", "substrate": {"formula": "Mg3Sb2", "space_group": "P-3m1", "lattice_lengths_A": [4.559, 4.559, 7.203], "face": "(0001)", "cells_in_the_ending": 1, "outer_planes_before_relaxing": "Mg, Sb at 1.0 Å, Mg at 2.6 Å", "on_the_relaxed_bare_face": "each element's outermost atom lies at a depth of 0.0 Å for Mg and 0.7 Å for Sb", "hse06_gap_eV": 0.52, "r2scan_rvv10_gap_without_spin_orbit_coupling_eV": 0.54, "spin_orbit_coupling_included": true, "bare_ionisation_energy_eV": 3.57, "bare_electron_affinity_eV": 3.05}, "film": {"formula": "ZrW2", "space_group": "Fd-3m", "lattice_lengths_A": [7.607, 7.607, 7.607], "face": "(111)", "cells_in_the_ending": 1, "outer_planes_before_relaxing": "W₃, Zr at 1.6 Å, W at 2.2 Å, Zr at 2.7 Å", "on_the_relaxed_bare_face": "each element's outermost atom lies at a depth of 0.0 Å for W and 1.5 Å for Zr", "note": "The lattice lengths are the unstrained crystal's, and the bare levels the strained film's.", "bare_work_function_eV": 5.23}, "fit": "3 cells of ZrW₂(111) on 4 of Mg₃Sb₂(0001), with [11-2] along [11-20], in 72.0 Å² and 134 atoms; the film is strained by −2.1% and −2.1% in the plane and +1.5% along its normal", "values": {"electron_barrier_eV": -0.03, "hole_barrier_eV": 0.55, "work_of_separation_J_per_m2": 3.12, "shortest_distance_across_A": 2.83, "interface_dipole_eV": 2.22}, "standard_errors": {"electron_barrier_eV": 0.2, "hole_barrier_eV": 0.2, "interface_dipole_eV": 0.2}, "definitions": {"electron_barrier_eV": "The substrate's conduction edge less the Fermi level.", "hole_barrier_eV": "The Fermi level less the substrate's valence edge.", "work_of_separation_J_per_m2": "The energy to part the interface into two relaxed slabs, with the film still strained.", "shortest_distance_across_A": "The shortest distance between an atom of the substrate and one of the film.", "interface_dipole_eV": "How far joining raises the film's levels against the substrate's, from where a common vacuum level puts them.", "standard_errors": "Rough allowances for tied endings, a field in a slab, charge in r²SCAN's bands or a semimetal's gap on the k-mesh. They aren't statistical, and leave out the method's own error."}, "search": ["the learned potential PET-MAD, with D3's dispersion, relaxed 30 placings of 3 pairs of endings, and has a work of separation of 3.15 J/m² for this one", "Mg₃Sb₂ ends, before relaxing and in one cell of its face, in Mg, Sb at 1.0 Å, Mg at 2.6 Å", "ZrW₂ ends, before relaxing and in one cell of its face, in W₃, Zr at 1.6 Å, W at 2.2 Å, Zr at 2.7 Å"], "other_endings": ["in the same DFT with ZrW₂ ending in Zr, W at 0.5 Å, Zr at 1.1 Å, W₃ at 2.7 Å, which ranks 0.76 J/m² behind: electron barrier −0.17 eV, hole barrier 0.68 eV, dipole +0.78 eV and work of separation 2.37 J/m², with a bare work function of 3.67 eV for ZrW₂ and W–Mg nearest across (its joined cell's furthest atom, of Mg, moved 2.61 Å; less sure, for charge in r²SCAN's own bands, a negative barrier and a rearranged joined cell)", "in the same DFT with ZrW₂ ending in Zr, W₃ at 1.6 Å, which ranks 1.00 J/m² behind: electron barrier 0.34 eV, hole barrier 0.18 eV, dipole −0.61 eV and work of separation 2.41 J/m², with a bare work function of 2.77 eV for ZrW₂ and W–Sb nearest across (its joined cell's furthest atom, of Sb, moved 1.84 Å; less sure, for a rearranged joined cell and the start of a reaction or of mixing)"], "bonding": "shortest distance across 2.83 Å (W–Sb, the film's atom first); contacts within 1.17 times their covalent radii and 0.7 Å of both atoms' shortest: W–Sb 16.7 per nm² at 2.83–3.08 Å, W–Mg 33.3 per nm² at 2.93–3.03 Å, Zr–Mg 4.2 per nm² at 3.05–3.06 Å", "structure": {"cell_A": [[9.118, 0.0, 0.0], [-4.559, 7.897, 0.0], [0.0, 0.0, 53.76]], "symbols": "Mg Sb Mg Sb Mg Mg Sb Mg Sb Mg Mg Sb Mg Sb Mg Mg Sb Mg Sb Mg Mg Sb Mg Sb Mg Mg Sb Mg Sb Mg Mg Sb Mg Sb Mg Mg Sb Mg Sb Mg Mg Sb Mg Sb Mg Mg Sb Mg Sb Mg Mg Sb Mg Sb Mg Mg Sb Mg Sb Mg Mg Sb Mg Sb Mg Mg Sb Mg Sb Mg Mg Sb Mg Sb Mg Mg Sb Mg Sb Mg Zr W Zr W W W Zr W Zr W W W Zr W Zr W W W Zr W Zr W W W Zr W Zr W W W Zr W Zr W W W Zr W Zr W W W Zr W Zr W W W Zr W Zr W W W", "substrate_atoms": 80, "positions_from_the_learned_potential_A": [[2.28, 1.32, 6.93], [-0.0, 2.64, 7.64], [0.01, 0.0, 9.37], [2.28, 1.32, 10.96], [0.0, 2.63, 11.97], [2.28, 1.32, 13.89], [0.0, 2.63, 14.89], [0.0, 0.0, 16.53], [2.28, 1.32, 18.17], [0.0, 2.63, 19.17], [2.28, 1.32, 21.09], [0.0, 2.63, 22.09], [0.0, 0.0, 23.73], [2.28, 1.32, 25.37], [0.0, 2.63, 26.37], [2.28, 1.32, 28.29], [-0.0, 2.63, 29.53], [4.55, 7.67, 30.56], [2.9, 2.35, 32.83], [-0.01, 2.63, 32.69], [-0.0, 5.27, 6.93], [-2.28, 6.59, 7.64], [-2.27, 3.95, 9.37], [0.0, 5.26, 10.96], [-2.28, 6.58, 11.97], [0.0, 5.26, 13.89], [-2.28, 6.58, 14.89], [-2.28, 3.95, 16.53], [0.0, 5.26, 18.17], [-2.28, 6.58, 19.17], [0.0, 5.26, 21.09], [-2.28, 6.58, 22.09], [-2.28, 3.95, 23.73], [0.0, 5.26, 25.37], [-2.28, 6.58, 26.37], [0.0, 5.26, 28.29], [-2.27, 6.62, 29.28], [6.65, 4.06, 30.54], [-1.23, 5.29, 32.83], [-3.08, 7.88, 33.91], [6.84, 1.32, 6.93], [4.56, 2.64, 7.64], [4.57, 0.0, 9.37], [6.84, 1.32, 10.96], [4.56, 2.63, 11.97], [6.84, 1.32, 13.89], [4.56, 2.63, 14.89], [4.56, 0.0, 16.53], [6.84, 1.32, 18.17], [4.56, 2.63, 19.17], [6.84, 1.32, 21.09], [4.56, 2.63, 22.09], [4.56, 0.0, 23.73], [6.84, 1.32, 25.37], [4.56, 2.63, 26.37], [6.84, 1.32, 28.29], [4.58, 2.6, 29.29], [-0.01, 7.9, 32.73], [7.4, 0.25, 32.83], [6.06, 2.66, 33.92], [4.56, 5.27, 6.93], [2.28, 6.59, 7.64], [2.29, 3.95, 9.37], [4.56, 5.26, 10.96], [2.28, 6.58, 11.97], [4.56, 5.26, 13.89], [2.28, 6.58, 14.89], [2.28, 3.95, 16.53], [4.56, 5.26, 18.17], [2.28, 6.58, 19.17], [4.56, 5.26, 21.09], [2.28, 6.58, 22.09], [2.28, 3.95, 23.73], [4.56, 5.26, 25.37], [2.28, 6.58, 26.37], [4.56, 5.26, 28.29], [2.24, 6.58, 29.28], [2.47, 4.05, 30.55], [4.54, 5.27, 32.77], [1.53, 5.25, 33.92], [6.06, 2.64, 46.83], [4.54, 5.27, 46.35], [7.59, 0.0, 45.83], [5.31, 3.95, 44.2], [7.58, 2.64, 44.2], [5.3, 1.32, 44.2], [7.58, 0.0, 42.52], [6.06, 2.64, 41.97], [4.54, 5.27, 41.41], [6.82, 1.32, 39.74], [4.55, 2.64, 39.73], [2.26, 6.58, 39.73], [4.54, 5.26, 38.05], [3.02, 7.89, 37.53], [6.06, 2.65, 36.96], [3.78, 6.58, 35.24], [6.03, 0.0, 35.33], [-0.77, 1.35, 35.31], [1.51, 5.27, 46.83], [4.54, 0.0, 46.35], [3.03, 2.64, 45.83], [0.75, 6.58, 44.2], [3.02, 5.27, 44.2], [0.75, 3.95, 44.2], [3.02, 2.64, 42.52], [1.5, 5.27, 41.97], [4.54, 0.0, 41.41], [2.26, 3.95, 39.73], [-0.01, 5.27, 39.74], [2.26, 1.32, 39.74], [4.54, 0.0, 38.09], [3.03, 2.64, 37.53], [1.52, 5.26, 36.96], [3.8, 1.29, 35.32], [1.47, 2.62, 35.31], [3.78, 3.95, 35.25], [1.51, 0.01, 46.83], [-0.02, 2.63, 46.35], [-1.53, 5.27, 45.83], [0.75, 1.31, 44.2], [3.02, 0.0, 44.2], [5.3, 6.59, 44.2], [-1.54, 5.27, 42.52], [1.5, 0.0, 41.97], [-0.02, 2.64, 41.41], [-2.3, 6.58, 39.73], [9.1, 0.0, 39.73], [6.82, 3.95, 39.73], [-0.02, 2.63, 38.09], [-1.54, 5.27, 37.53], [-3.07, 7.89, 36.96], [-0.75, 3.93, 35.31], [6.06, 5.27, 35.25], [-0.76, 6.61, 35.33]], "relaxed_positions_A": [[2.28, 1.32, 6.93], [-0.0, 2.64, 7.64], [0.01, 0.0, 9.37], [2.28, 1.32, 10.96], [0.0, 2.63, 11.97], [2.28, 1.32, 13.89], [0.0, 2.63, 14.89], [0.0, 0.0, 16.53], [2.28, 1.32, 18.17], [0.0, 2.63, 19.17], [2.28, 1.32, 21.09], [0.0, 2.63, 22.09], [0.0, 0.0, 23.73], [2.28, 1.32, 25.37], [0.0, 2.63, 26.37], [2.28, 1.32, 28.29], [-0.0, 2.64, 29.46], [4.58, 7.69, 30.62], [2.85, 2.33, 32.86], [-0.01, 2.63, 32.8], [-0.0, 5.27, 6.93], [-2.28, 6.59, 7.64], [-2.27, 3.95, 9.37], [0.0, 5.26, 10.96], [-2.28, 6.58, 11.97], [0.0, 5.26, 13.89], [-2.28, 6.58, 14.89], [-2.28, 3.95, 16.53], [0.0, 5.26, 18.17], [-2.28, 6.58, 19.17], [0.0, 5.26, 21.09], [-2.28, 6.58, 22.09], [-2.28, 3.95, 23.73], [0.0, 5.26, 25.37], [-2.28, 6.58, 26.37], [0.0, 5.26, 28.29], [-2.27, 6.6, 29.27], [6.64, 4.04, 30.62], [-1.19, 5.28, 32.88], [-3.07, 7.86, 33.93], [6.84, 1.32, 6.93], [4.56, 2.64, 7.64], [4.57, 0.0, 9.37], [6.84, 1.32, 10.96], [4.56, 2.63, 11.97], [6.84, 1.32, 13.89], [4.56, 2.63, 14.89], [4.56, 0.0, 16.53], [6.84, 1.32, 18.17], [4.56, 2.63, 19.17], [6.84, 1.32, 21.09], [4.56, 2.63, 22.09], [4.56, 0.0, 23.73], [6.84, 1.32, 25.37], [4.56, 2.63, 26.37], [6.84, 1.32, 28.29], [4.57, 2.61, 29.27], [-0.01, 7.9, 32.82], [7.43, 0.29, 32.88], [6.06, 2.67, 33.94], [4.56, 5.27, 6.93], [2.28, 6.59, 7.64], [2.29, 3.95, 9.37], [4.56, 5.26, 10.96], [2.28, 6.58, 11.97], [4.56, 5.26, 13.89], [2.28, 6.58, 14.89], [2.28, 3.95, 16.53], [4.56, 5.26, 18.17], [2.28, 6.58, 19.17], [4.56, 5.26, 21.09], [2.28, 6.58, 22.09], [2.28, 3.95, 23.73], [4.56, 5.26, 25.37], [2.28, 6.58, 26.37], [4.56, 5.26, 28.29], [2.25, 6.59, 29.27], [2.46, 4.08, 30.61], [4.53, 5.23, 32.84], [1.55, 5.26, 33.93], [6.06, 2.62, 46.9], [4.54, 5.25, 46.41], [7.59, -0.02, 45.9], [5.3, 3.93, 44.27], [7.58, 2.62, 44.27], [5.3, 1.3, 44.27], [7.58, -0.02, 42.58], [6.06, 2.62, 42.04], [4.54, 5.25, 41.47], [6.82, 1.31, 39.8], [4.54, 2.63, 39.79], [2.26, 6.57, 39.79], [4.54, 5.25, 38.07], [3.02, 7.89, 37.57], [6.06, 2.64, 36.99], [3.8, 6.57, 35.3], [6.04, 0.01, 35.37], [-0.75, 1.34, 35.34], [1.5, 5.25, 46.9], [4.54, -0.02, 46.41], [3.03, 2.62, 45.9], [0.75, 6.56, 44.27], [3.02, 5.25, 44.27], [0.74, 3.93, 44.27], [3.02, 2.62, 42.58], [1.5, 5.25, 42.04], [4.54, -0.02, 41.47], [2.26, 3.94, 39.79], [-0.01, 5.25, 39.8], [2.26, 1.3, 39.79], [4.54, -0.01, 38.12], [3.02, 2.63, 37.57], [1.52, 5.26, 36.99], [3.8, 1.29, 35.35], [1.48, 2.63, 35.34], [3.79, 3.96, 35.31], [1.5, -0.01, 46.9], [-0.02, 2.61, 46.41], [-1.53, 5.25, 45.9], [0.75, 1.3, 44.27], [3.02, -0.02, 44.27], [5.3, 6.57, 44.27], [-1.54, 5.25, 42.58], [1.5, -0.02, 42.04], [-0.02, 2.62, 41.47], [-2.3, 6.57, 39.79], [9.1, -0.01, 39.79], [6.82, 3.94, 39.79], [-0.02, 2.62, 38.12], [-1.54, 5.25, 37.57], [-3.06, 7.88, 36.98], [-0.75, 3.93, 35.35], [6.05, 5.26, 35.3], [-0.76, 6.61, 35.36]], "largest_force_eV_per_A": 0.017}, "notes_on_the_results": {"warnings": ["The Fermi level has reached r²SCAN's own conduction band, whose carriers hold it back, so the barriers are less sure. The edges are read just behind the relaxed atoms.", "A negative barrier's size isn't reliable, since the edges were corrected after the charge had settled, and the k-mesh misses the band's extremum. It means that there is little or no barrier, and that the other is about the gap.", "The joined cell has rearranged, moving an atom of Mg in Mg₃Sb₂ by 1.9 Å, and another search could end elsewhere.", "The crystals have begun to react or mix, and the values include that. These atoms have lost at least half of their shortest bonds to their own crystal, and are bonded to the other: 1 Mg of Mg₃Sb₂ (from Sb to W)."]}, "run_times": ["structure search with the learned potential PET-MAD and D3 (134 atoms): 216 s on 16 vCPUs (AMD EPYC).", "r²SCAN+rVV10 potentials and edges of a bulk crystal in our DFT code (5 atoms): 9 s on 16 vCPUs (AMD EPYC).", "HSE06 band edges of a bulk crystal in our DFT code (5 atoms): 8 s on 16 vCPUs (AMD EPYC).", "r²SCAN+rVV10 relaxation of a slab in our DFT code, 7 runs (54 to 134 atoms): 49 to 1,432 s each on 16 vCPUs (AMD EPYC, Intel Xeon).", "r²SCAN+rVV10 single point of a slab in our DFT code, 7 runs (54 to 134 atoms): 42 to 570 s each on 16 vCPUs (Intel Xeon)."]}